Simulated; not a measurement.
{"formula": "Ra3SrS4", "space_group": "Cmmm", "property": "Bader charges", "method": {"name": "r²SCAN+rVV10, with Bader's analysis of the density", "program": "our DFT code", "known_error": "In our tests on over 100 crystals, our DFT code's and VASP's mean charges of an element differed by 0.01 e in the median, and by about 0.3 e at most, in perchlorates, where our DFT code's match a calculation with all the electrons."}, "notes": ["A Bader charge is not an oxidation state: in a salt it's usually smaller, and in an alloy it also counts how the atoms share the space.", "Our own script averages the atoms' charges, and gives any maximum of the density on a bond between two like atoms of a non-metal or metalloid to those atoms.", "The values leave out spin–orbit coupling.", "The remaining notes are on the crystal's structure and ground state.", "Nearly all the compounds of Ra from which the hull is built are copies of like elements' compounds, so a missing competing phase is likelier than usual.", "The gap in r²SCAN+rVV10 is typically 20 to 30% too narrow, by our tests.", "With spin–orbit coupling a gap in r²SCAN+rVV10 is usually too narrow, so it needn't be nearer the real one than the gap without."], "structure": {"cell": {"a": 9.138, "b": 12.9, "c": 4.559}, "sites": [["Ra", "2a", 0, 0, 0], ["Ra", "4f", 0.25, 0.25, 0.5], ["Sr", "2b", 0.5, 0, 0], ["S", "4h", 0.2636, 0, 0.5], ["S", "4i", 0, 0.2578, 0]], "relaxed_in": "r²SCAN+rVV10", "starting_structure": "a guess, made by putting other elements into another crystal's structure, with its cell estimated from like compounds, by learned potentials and a fit to DFT's volumes"}, "values": {"mean_charges_e": {"Ra": 1.49, "Sr": 1.56, "S": -1.5}, "mean_basin_volumes_Å3": {"Ra": 31.7, "Sr": 20.7, "S": 38.2}}, "ground_state": {"method": "r²SCAN+rVV10", "program": "our DFT code", "energy_above_hull_meV_per_atom": 33, "magnetic_order": "none"}, "run_times": {"this_property": ["Our DFT code, r²SCAN+rVV10 single point with Bader charges (8 atoms, 128 k-points): 40 s on 4 vCPUs (Intel Xeon)."]}}